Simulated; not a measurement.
{"formula": "Ba5Ta2O9(O2)", "space_group": "C2/c", "property": "Bader charges", "method": {"name": "r²SCAN, with Bader's analysis of the density", "program": "our DFT code", "known_error": "In our tests on over 100 crystals, our DFT code's and VASP's mean charges of an element differed by 0.01 e in the median, and by about 0.3 e at most, in perchlorates, where our DFT code's match a calculation with all the electrons."}, "notes": ["Sites are numbered by element in the order of the structure's list, and are given only where an element's atoms differ by 0.05 e or more.", "A Bader charge is not an oxidation state: in a salt it's usually smaller, and in an alloy it also counts how the atoms share the space.", "Our own script averages the atoms' charges, and gives any maximum of the density on a bond between two like atoms of a non-metal or metalloid to those atoms.", "The values leave out spin–orbit coupling.", "The remaining notes are on the crystal's structure and ground state.", "In a wide-gap oxide of Ti, V, Nb, Ta, Mo or W, the gap in r²SCAN is typically 0 to 15% below the measured edge of absorption, by our tests."], "values": {"mean_charges_e": {"Ba": 1.6, "Ta": 2.9, "O": -1.25}, "charges_of_unlike_sites_e": {"O1": -1.4, "O2": -1.33, "O3": -0.79, "O4": -1.33, "O5": -1.4, "O6": -1.34}, "mean_basin_volumes_Å3": {"Ba": 23.2, "Ta": 9.0, "O": 14.4}}, "structure": {"cell": {"a": 6.081, "b": 10.473, "c": 18.379, "beta": 91.6}, "sites": [["Ba", "4e", 0, 0.1628, 0.25], ["Ba", "8f", 0.0013, 0.4992, 0.3615], ["Ba", "8f", 0.0102, 0.1641, 0.4771], ["Ta", "8f", 0.0086, 0.1674, 0.6702], ["O", "4e", 0, 0.6859, 0.25], ["O", "8f", 0.0271, 0.0067, 0.6234], ["O", "8f", 0.1055, 0.4635, 0.5008], ["O", "8f", 0.2069, 0.2438, 0.8925], ["O", "8f", 0.2187, 0.0972, 0.757], ["O", "8f", 0.2403, 0.256, 0.3722]], "relaxed_in": "r²SCAN", "starting_structure": "a guess, made by putting other elements into another crystal's structure, and relaxing or resizing it with learned potentials"}, "ground_state": {"method": "r²SCAN", "program": "our DFT code", "energy_above_hull_meV_per_atom": 0, "magnetic_order": "none"}, "run_times": {"this_property": ["Our DFT code, r²SCAN single point with Bader charges (36 atoms, 64 k-points): 24 s on 16 vCPUs (AMD EPYC)."]}}